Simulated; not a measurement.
{"material": "C222₁ Y₃TaO₇(110) on P-3m1 SrMg₂N₂(0001)", "family": "junctions of semiconductors and insulators", "design": {"substrate": "SrMg2N2", "film": "Y3TaO7", "fit": 1}, "method": "One abrupt interface between two stoichiometric slabs in vacuum, at 0 K, with the film strained to the substrate. Indices are on the axes of each space group's standard setting. Each crystal was relaxed beforehand in r²SCAN+rVV10 in VASP. The learned potential PET-MAD ranked its faces and endings, and with D3 chose the arrangement, and but for magnetic metals and some other magnets set the film's thinning and inner displacements and each slab's far face, which DFT holds as they are. r²SCAN+rVV10 in our DFT code (PAW, 480 eV, dipole correction) relaxed up to 6 Å on each side of the interface, and the same atoms of each slab alone, for up to three pairs of endings. The values are those of the pair with the highest work of separation less the cost of its two cuts, which is the potential's less what the bare slabs gain in DFT. Band edges are those of the unstrained bulk crystals in HSE06, plus any spin–orbit shift from r²SCAN in VASP, lined up by the atoms' potentials in each slab's middle, and followed to the interface along any field there.", "check_against_measurements": {"summary": "The valence offsets were compared with published measurements on 103 pairs, whatever face was measured, and the conduction offsets on 40, many of them derived from measured gaps. They were 0.91 and 0.93 eV off (root mean square). Half of the valence offsets were within 0.38 eV, but 19 missed by over 1 eV, and the worst by 3.9 eV. Sorted afterwards, those with a face that is said to be made neutral by a partly filled plane, or with a warning of a field, did no better than predicting no change, and those with a gap of over 6 eV were about 1.2 eV off. The work and the dipole are unchecked. About a fifth of the library was added after this comparison: most of its magnets, ordered alloys and semimetals, every crystal of over 24 atoms, and those with Pr, Nd or a noble gas.", "properties": {"valence offset": {"bar": "missed, with a mean error in a change of 0.92 eV, against a bar of 0.35 and 1.76 for predicting no change", "least_change_taken_as_resolved": "0.95 eV"}, "conduction offset": {"bar": "missed, with a mean error in a change of 0.70 eV, against a bar of 0.35 and 1.42 for predicting no change", "least_change_taken_as_resolved": "0.95 eV"}}}, "warnings": ["Nothing tests how far the two crystals would react in time, or whether this interface could be grown. Other faces, endings or oxygen contents can give very different values."], "caution": "Some of these results are doubtful; see the notes after them.", "substrate": {"formula": "SrMg2N2", "space_group": "P-3m1", "lattice_lengths_A": [3.603, 3.603, 6.334], "face": "(0001)", "cells_in_the_ending": 1, "outer_planes_before_relaxing": "Mg, N at 0.6 Å, Sr at 2.3 Å", "on_the_relaxed_bare_face": "each element's outermost atom lies at a depth of 0.0 Å for Mg, 0.6 Å for N and 2.3 Å for Sr", "hse06_gap_eV": 2.95, "r2scan_rvv10_gap_without_spin_orbit_coupling_eV": 2.42, "spin_orbit_coupling_included": true, "bare_ionisation_energy_eV": 3.94, "bare_electron_affinity_eV": 1.0}, "film": {"formula": "Y3TaO7", "space_group": "C222_1", "lattice_lengths_A": [7.451, 10.467, 7.424], "face": "(110)", "cells_in_the_ending": 1, "outer_planes_before_relaxing": "O, O₃ at 1.5 Å, Y₂Ta₂ at 1.9 Å, O₃ at 2.3 Å (the cut goes through a plane of O₂, and leaves it partly filled, with O)", "on_the_relaxed_bare_face": "each element's outermost atom lies at a depth of 0.0 Å for O, 1.0 Å for Y and 1.0 Å for Ta", "note": "The lattice lengths are the unstrained crystal's, and the bare levels the strained film's.", "hse06_gap_eV": 5.07, "r2scan_rvv10_gap_without_spin_orbit_coupling_eV": 4.06, "spin_orbit_coupling_included": true, "bare_ionisation_energy_eV": 7.01, "bare_electron_affinity_eV": 1.94}, "fit": "1 cell of Y₃TaO₇(110) on 4 of SrMg₂N₂(0001), with [1-10] along [1-100], in 45.0 Å² and 126 atoms; the film is strained by −2.9% and −2.9% in the plane and +2.6% along its normal", "values": {"valence_offset_eV": -2.35, "conduction_offset_eV": -0.23, "work_of_separation_J_per_m2": 1.68, "shortest_distance_across_A": 1.93, "interface_dipole_eV": 0.71, "alignment": "staggered (type II), with the lower conduction edge in Y₃TaO₇ and the higher valence edge in SrMg₂N₂"}, "standard_errors": {"work_of_separation_J_per_m2": 0.02, "valence_offset_eV": 0.16, "conduction_offset_eV": 0.16, "interface_dipole_eV": 0.03}, "definitions": {"valence_offset_eV": "The film's valence edge less the substrate's.", "conduction_offset_eV": "The film's conduction edge less the substrate's.", "work_of_separation_J_per_m2": "The energy to part the interface into two relaxed slabs, with the film still strained.", "shortest_distance_across_A": "The shortest distance between an atom of the substrate and one of the film.", "interface_dipole_eV": "How far joining raises the film's levels against the substrate's, from where a common vacuum level puts them.", "standard_errors": "Rough allowances for tied endings, a field in a slab, charge in r²SCAN's bands or a semimetal's gap on the k-mesh. They aren't statistical, and leave out the method's own error."}, "search": ["the learned potential PET-MAD, with D3's dispersion, relaxed 32 placings of 2 pairs of endings, and has a work of separation of 1.82 J/m² for this one", "SrMg₂N₂ ends, before relaxing and in one cell of its face, in Mg, N at 0.6 Å, Sr at 2.3 Å", "Y₃TaO₇ ends, before relaxing and in one cell of its face, in O, O₃ at 1.5 Å, Y₂Ta₂ at 1.9 Å, O₃ at 2.3 Å (the cut goes through a plane of O₂, and leaves it partly filled, with O)", "Y₃TaO₇ is chiral, and the search may have laid it in either hand"], "other_endings": ["in the same DFT with Y₃TaO₇ ending in O₃, Y₂ at 0.9 Å, Y₂ at 1.2 Å, O₃ at 1.9 Å (the cut goes through a plane of O₄, and leaves it partly filled, with O₃), which ranks 0.00 J/m² behind: valence offset −2.67 eV, conduction offset −0.55 eV, dipole +0.65 eV and work of separation 1.71 J/m², with a bare ionisation energy of 7.26 eV for Y₃TaO₇ and O–Mg nearest across (its joined cell's furthest atom, of N, moved 0.50 Å)", "another pair of endings ties with the first, in this ranking or in the potential's alone, so its values could have come first"], "bonding": "shortest distance across 1.93 Å (O–Mg, the film's atom first); contacts within 1.17 times their covalent radii and 0.7 Å of both atoms' shortest: O–Mg 8.9 per nm² at 1.93–2.10 Å, Y–N 4.4 per nm² at 2.43–3.05 Å", "structure": {"cell_A": [[0.0, 6.24, 0.0], [-7.205, 0.0, 0.0], [0.0, 0.0, 50.4]], "symbols": "Mg N Sr N Mg Mg N Sr N Mg Mg N Sr N Mg Mg N Sr N Mg Mg N Sr N Mg Mg N Sr N Mg Mg N Sr N Mg Mg N Sr N Mg Mg N Sr N Mg Mg N Sr N Mg Mg N Sr N Mg Mg N Sr N Mg O O O Y Y Y Y O O O O O O O Ta Y Y Ta O O O O O O O Y Y Y Y O O O O O O O Ta Y Y Ta O O O O O O O Y Y Y Y O O O O O O O Ta Y Y Ta O O O O", "substrate_atoms": 60, "positions_from_the_learned_potential_A": [[-1.8, 1.04, 6.92], [-3.6, 2.08, 7.51], [-3.59, 0.01, 9.28], [-1.8, 1.04, 11.07], [-3.6, 2.08, 11.62], [-1.8, 1.04, 13.27], [-3.6, 2.08, 13.83], [-3.6, -0.0, 15.61], [-1.8, 1.04, 17.39], [-3.6, 2.08, 17.95], [-1.81, 1.05, 19.62], [-3.6, 2.09, 20.16], [-3.6, 6.22, 21.93], [-1.79, 1.02, 23.5], [-3.6, 2.04, 24.21], [-3.6, 4.16, 6.92], [-5.4, 5.2, 7.51], [-5.39, 3.13, 9.28], [-3.6, 4.16, 11.07], [-5.4, 5.2, 11.62], [-3.6, 4.16, 13.27], [-5.4, 5.2, 13.83], [-5.4, 3.12, 15.61], [-3.6, 4.16, 17.39], [-5.4, 5.2, 17.95], [-3.6, 4.15, 19.61], [-5.41, 5.19, 20.14], [-5.42, 3.13, 22.0], [-3.6, 4.18, 23.8], [-5.4, 5.28, 24.34], [-5.4, 1.04, 6.92], [-0.0, 2.08, 7.51], [-7.2, 0.01, 9.28], [-5.4, 1.04, 11.07], [-0.0, 2.08, 11.62], [-5.4, 1.04, 13.27], [-0.0, 2.08, 13.83], [0.0, 0.0, 15.61], [-5.4, 1.04, 17.39], [-0.0, 2.08, 17.95], [-5.4, 1.05, 19.62], [-0.0, 2.08, 20.16], [-7.2, 0.02, 21.88], [-5.41, 1.02, 23.5], [-7.2, 1.88, 24.33], [-0.0, 4.16, 6.92], [-1.8, 5.2, 7.51], [-1.79, 3.13, 9.28], [-7.2, 4.16, 11.07], [-1.8, 5.2, 11.62], [-0.0, 4.16, 13.27], [-1.8, 5.2, 13.83], [-1.8, 3.12, 15.61], [-0.0, 4.16, 17.39], [-1.8, 5.2, 17.95], [-0.0, 4.15, 19.6], [-1.79, 5.19, 20.14], [-1.78, 3.13, 22.0], [-0.0, 4.05, 24.16], [-1.81, 5.27, 24.33], [-5.32, 1.13, 43.48], [-7.17, 4.19, 43.36], [-3.6, 4.13, 43.15], [-7.1, 2.12, 42.75], [-5.38, 5.37, 42.62], [-1.76, 4.95, 42.22], [-3.83, 2.2, 42.27], [-0.05, 0.12, 41.63], [-3.39, 0.2, 41.65], [-1.58, 2.82, 41.41], [-5.75, 2.81, 41.24], [-1.98, 4.95, 39.89], [-3.59, 2.54, 39.83], [-5.08, 4.97, 39.85], [-5.37, 3.13, 39.36], [-7.13, 6.02, 39.44], [-3.5, 0.22, 39.41], [-1.76, 3.07, 39.38], [-1.49, 1.23, 39.0], [-7.18, 3.73, 38.91], [-5.56, 1.23, 38.85], [-2.07, 3.33, 37.46], [-5.17, 3.3, 37.38], [-0.01, 6.15, 37.18], [-3.55, 6.2, 37.12], [-0.02, 4.09, 36.51], [-5.38, 1.13, 36.48], [-1.78, 0.94, 36.09], [-3.61, 4.21, 36.05], [-7.14, 2.1, 35.44], [-3.6, 2.15, 35.38], [-1.58, 5.01, 35.19], [-5.69, 4.93, 35.09], [-1.94, 0.82, 33.7], [-3.58, 4.58, 33.63], [-5.04, 0.77, 33.48], [-5.39, 5.17, 33.18], [-7.11, 1.82, 33.19], [-3.5, 2.29, 33.15], [-1.78, 5.18, 33.16], [-1.45, 3.33, 32.88], [-7.18, 5.77, 32.7], [-5.55, 3.29, 32.64], [-2.07, 5.37, 31.23], [-5.17, 5.34, 31.15], [-0.03, 2.0, 30.94], [-3.52, 2.03, 30.9], [-7.19, 6.16, 30.31], [-5.41, 3.18, 30.17], [-1.75, 3.12, 29.91], [-3.61, 0.01, 29.94], [-7.18, 4.3, 29.18], [-3.61, 4.14, 29.16], [-1.53, 0.88, 28.91], [-5.65, 0.94, 28.95], [-1.8, 3.03, 27.51], [-3.6, 0.17, 27.75], [-5.4, 3.04, 27.4], [-5.27, 1.13, 27.11], [-7.2, 4.04, 26.66], [-3.61, 4.25, 26.96], [-1.92, 1.11, 27.07], [-1.68, 5.56, 26.32], [-0.01, 1.51, 26.39], [-5.55, 5.59, 26.33], [-3.57, 1.84, 26.15]], "relaxed_positions_A": [[-1.8, 1.04, 6.92], [-3.6, 2.08, 7.51], [-3.59, 0.01, 9.28], [-1.8, 1.04, 11.07], [-3.6, 2.08, 11.62], [-1.8, 1.04, 13.27], [-3.6, 2.08, 13.83], [-3.6, 0.0, 15.61], [-1.8, 1.04, 17.39], [-3.6, 2.08, 17.95], [-1.81, 1.05, 19.61], [-3.6, 2.09, 20.18], [-3.6, 6.22, 21.93], [-1.79, 1.03, 23.53], [-3.6, 2.05, 24.21], [-3.6, 4.16, 6.92], [-5.4, 5.2, 7.51], [-5.39, 3.13, 9.28], [-3.6, 4.16, 11.07], [-5.4, 5.2, 11.62], [-3.6, 4.16, 13.27], [-5.4, 5.2, 13.83], [-5.4, 3.12, 15.61], [-3.6, 4.16, 17.39], [-5.4, 5.2, 17.95], [-3.6, 4.15, 19.61], [-5.41, 5.19, 20.16], [-5.41, 3.13, 21.99], [-3.6, 4.19, 23.86], [-5.4, 5.29, 24.34], [-5.4, 1.04, 6.92], [-0.0, 2.08, 7.51], [-7.2, 0.01, 9.28], [-5.4, 1.04, 11.07], [0.0, 2.08, 11.62], [-5.4, 1.04, 13.27], [0.0, 2.08, 13.83], [0.0, 0.0, 15.61], [-5.4, 1.04, 17.39], [0.0, 2.08, 17.95], [-5.39, 1.05, 19.61], [-0.0, 2.08, 20.18], [-7.2, 0.03, 21.87], [-5.41, 1.03, 23.52], [-7.2, 1.87, 24.33], [-0.0, 4.16, 6.92], [-1.8, 5.2, 7.51], [-1.79, 3.13, 9.28], [-7.2, 4.16, 11.07], [-1.8, 5.2, 11.62], [0.0, 4.16, 13.27], [-1.8, 5.2, 13.83], [-1.8, 3.12, 15.61], [0.0, 4.16, 17.39], [-1.8, 5.2, 17.95], [-0.0, 4.15, 19.6], [-1.8, 5.19, 20.16], [-1.79, 3.12, 21.99], [-0.0, 4.04, 24.18], [-1.8, 5.28, 24.33], [-5.32, 1.13, 43.46], [-7.16, 4.19, 43.34], [-3.6, 4.13, 43.14], [-7.1, 2.12, 42.74], [-5.38, 5.37, 42.61], [-1.76, 4.95, 42.21], [-3.83, 2.2, 42.25], [-0.05, 0.12, 41.61], [-3.39, 0.2, 41.64], [-1.58, 2.82, 41.39], [-5.74, 2.81, 41.23], [-1.97, 4.95, 39.87], [-3.58, 2.55, 39.81], [-5.07, 4.97, 39.84], [-5.37, 3.13, 39.35], [-7.13, 6.02, 39.42], [-3.5, 0.22, 39.4], [-1.76, 3.07, 39.37], [-1.49, 1.24, 38.99], [-7.17, 3.73, 38.89], [-5.55, 1.24, 38.84], [-2.07, 3.33, 37.45], [-5.17, 3.3, 37.36], [-0.01, 6.16, 37.17], [-3.55, 6.2, 37.11], [-0.02, 4.09, 36.5], [-5.38, 1.13, 36.46], [-1.78, 0.94, 36.08], [-3.61, 4.22, 36.04], [-7.14, 2.11, 35.43], [-3.59, 2.15, 35.37], [-1.58, 5.01, 35.17], [-5.69, 4.93, 35.08], [-1.94, 0.82, 33.68], [-3.57, 4.58, 33.61], [-5.04, 0.78, 33.46], [-5.39, 5.17, 33.17], [-7.1, 1.82, 33.17], [-3.5, 2.29, 33.14], [-1.78, 5.18, 33.14], [-1.45, 3.34, 32.87], [-7.18, 5.77, 32.69], [-5.55, 3.29, 32.62], [-2.07, 5.37, 31.22], [-5.17, 5.35, 31.14], [-0.03, 1.99, 30.94], [-3.52, 2.02, 30.89], [-7.19, 6.16, 30.29], [-5.41, 3.17, 30.12], [-1.75, 3.09, 29.87], [-3.61, 0.01, 29.91], [-7.18, 4.28, 29.19], [-3.61, 4.14, 29.13], [-1.54, 0.87, 28.89], [-5.64, 0.93, 28.93], [-1.81, 3.03, 27.48], [-3.6, 0.17, 27.73], [-5.39, 3.03, 27.4], [-5.27, 1.12, 27.08], [-7.2, 4.02, 26.61], [-3.61, 4.25, 26.91], [-1.92, 1.1, 27.04], [-1.67, 5.55, 26.31], [-0.01, 1.5, 26.39], [-5.55, 5.58, 26.32], [-3.58, 1.82, 26.12]], "largest_force_eV_per_A": 0.028}, "notes_on_the_results": {"warnings": ["In the slab of Y₃TaO₇, the elements' potentials have shifted from the bulk's by amounts that differ by 0.38 eV, and their mean places its edges.", "Y₃TaO₇'s bare levels, and so the dipole, are those of its partly filled plane, and may be far from a real surface's. So may the line-up, where the crystals hardly bond.", "The joined cell has rearranged, moving an atom of O in Y₃TaO₇ by 2.0 Å, and another search could end elsewhere.", "Alone, the slab of Y₃TaO₇ has rearranged, moving an atom of O by 1.9 Å, much as in the joined cell. Its bare levels are that slab's, and the work is measured against it."]}, "run_times": ["structure search with the learned potential PET-MAD and D3 (126 atoms): 271 s on 16 vCPUs (AMD EPYC).", "r²SCAN+rVV10 potentials and edges of a bulk crystal in our DFT code, 2 runs (5 to 22 atoms): 6 to 15 s each on 16 vCPUs (AMD EPYC).", "HSE06 band edges of a bulk crystal in our DFT code (5 atoms): 9 s on 16 vCPUs (Intel Xeon).", "HSE06 band edges of a bulk crystal in our DFT code (22 atoms): 13 s on 60 vCPUs (AMD EPYC).", "r²SCAN+rVV10 relaxation of a slab in our DFT code, 5 runs (60 to 126 atoms): 46 to 395 s each on 16 vCPUs (Intel Xeon).", "r²SCAN+rVV10 single point of a slab in our DFT code, 5 runs (60 to 126 atoms): 18 to 255 s each on 16 vCPUs (AMD EPYC, Intel Xeon)."]}